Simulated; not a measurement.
{"formula": "FrK2At3", "space_group": "P-3m1", "property": "Bader charges", "method": {"name": "r²SCAN+rVV10, with Bader's analysis of the density", "program": "our DFT code", "known_error": "In our tests on over 100 crystals, our DFT code's and VASP's mean charges of an element differed by 0.01 e in the median, and by about 0.3 e at most, in perchlorates, where our DFT code's match a calculation with all the electrons."}, "notes": ["A Bader charge is not an oxidation state: in a salt it's usually smaller, and in an alloy it also counts how the atoms share the space.", "Our own script averages the atoms' charges, and gives any maximum of the density on a bond between two like atoms of a non-metal or metalloid to those atoms.", "The values leave out spin–orbit coupling.", "The remaining notes are on the crystal's structure and ground state.", "Nearly all the compounds of At and Fr from which the hull is built are copies of like elements' compounds, so a missing competing phase is likelier than usual.", "Spin–orbit coupling, left out unless a result names it, is strong in At. In our r²SCAN tests it raised four astatides' formation energies by 0.2 eV per At atom, lowered KAtF₄'s by as much, and narrowed the astatides' gaps by up to 0.9 eV.", "The gap in r²SCAN+rVV10 is typically 20 to 30% too narrow, by our tests.", "With spin–orbit coupling a gap in r²SCAN+rVV10 is usually too narrow, so it needn't be nearer the real one than the gap without."], "values": {"mean_charges_e": {"Fr": 0.79, "K": 0.82, "At": -0.81}, "mean_basin_volumes_Å3": {"Fr": 47.7, "K": 23.8, "At": 69.6}}, "structure": {"cell": {"a": 5.222, "c": 13.064}, "sites": [["Fr", "1a", 0, 0, 0], ["K", "2d", "1/3", "2/3", 0.3471], ["At", "1b", 0, 0, 0.5], ["At", "2d", "1/3", "2/3", 0.8051]], "relaxed_in": "r²SCAN+rVV10", "starting_structure": "a guess, made by putting other elements into another crystal's structure, with its cell estimated from like compounds, by learned potentials and a fit to DFT's volumes"}, "ground_state": {"method": "r²SCAN+rVV10", "program": "our DFT code", "energy_above_hull_meV_per_atom": 26, "magnetic_order": "none"}, "run_times": {"this_property": ["Our DFT code, r²SCAN+rVV10 single point with Bader charges (6 atoms, 144 k-points): 37 s on 4 vCPUs (Intel Xeon)."]}}